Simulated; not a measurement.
{"material": "R-3m Ge₄As₂Te₇(0001) on P-3m1 BaMg₂Sb₂(0001)", "family": "junctions of semiconductors and insulators", "design": {"substrate": "BaMg2Sb2", "film": "Ge4As2Te7", "fit": 1}, "method": "One abrupt interface between two stoichiometric slabs in vacuum, at 0 K, with the film strained to the substrate. Indices are on the axes of each space group's standard setting. Each crystal was relaxed beforehand in r²SCAN+rVV10 in VASP. The learned potential PET-MAD ranked its faces and endings, and with D3 chose the arrangement, and but for magnetic metals and some other magnets set the film's thinning and inner displacements and each slab's far face, which DFT holds as they are. r²SCAN+rVV10 in our DFT code (PAW, 480 eV, dipole correction) relaxed up to 6 Å on each side of the interface, and the same atoms of each slab alone, for up to three pairs of endings. The values are those of the pair with the highest work of separation less the cost of its two cuts, which is the potential's less what the bare slabs gain in DFT. Band edges are those of the unstrained bulk crystals in HSE06, plus any spin–orbit shift, lined up by the atoms' potentials in each slab's middle, and followed to the interface along any field there. The spin–orbit shifts of Ge₄As₂Te₇ are HSE06's own, on that build. They're how far the whole zone's edges move, against the mean potential, when the coupling is turned on. The spin–orbit shifts of BaMg₂Sb₂ are from r²SCAN in VASP.", "check_against_measurements": {"summary": "The valence offsets were compared with published measurements on 103 pairs, whatever face was measured, and the conduction offsets on 40, many of them derived from measured gaps. They were 0.91 and 0.93 eV off (root mean square). Half of the valence offsets were within 0.38 eV, but 19 missed by over 1 eV, and the worst by 3.9 eV. Sorted afterwards, those with a face that is said to be made neutral by a partly filled plane, or with a warning of a field, did no better than predicting no change, and those with a gap of over 6 eV were about 1.2 eV off. The work and the dipole are unchecked. About a fifth of the library was added after this comparison: most of its magnets, ordered alloys and semimetals, every crystal of over 24 atoms, and those with Pr, Nd or a noble gas.", "properties": {"valence offset": {"bar": "missed, with a mean error in a change of 0.92 eV, against a bar of 0.35 and 1.76 for predicting no change", "least_change_taken_as_resolved": "0.95 eV"}, "conduction offset": {"bar": "missed, with a mean error in a change of 0.70 eV, against a bar of 0.35 and 1.42 for predicting no change", "least_change_taken_as_resolved": "0.95 eV"}}}, "known_limit": "Our DFT code often warns that a k-mesh, which is shifted off Γ, lacks the crystal's symmetry. For 107 bulk crystals with that warning, the HSE06 gaps were within 0.1 eV of VASP's. Its effect on the slabs is untested.", "warnings": ["Nothing tests how far the two crystals would react in time, or whether this interface could be grown. Other faces, endings or oxygen contents can give very different values."], "caution": "Some of these results are doubtful; see the notes after them.", "substrate": {"formula": "BaMg2Sb2", "space_group": "P-3m1", "lattice_lengths_A": [4.776, 4.776, 8.149], "face": "(0001)", "cells_in_the_ending": 1, "outer_planes_before_relaxing": "Mg, Sb at 0.9 Å", "on_the_relaxed_bare_face": "each element's outermost atom lies at a depth of 0.0 Å for Mg, 0.5 Å for Sb and 2.8 Å for Ba", "hse06_gap_eV": 1.17, "r2scan_rvv10_gap_without_spin_orbit_coupling_eV": 1.16, "spin_orbit_coupling_included": true, "bare_ionisation_energy_eV": 4.18, "bare_electron_affinity_eV": 3.01}, "film": {"formula": "Ge4As2Te7", "space_group": "R-3m", "lattice_lengths_A": [4.142, 4.142, 70.963], "face": "(0001)", "cells_in_the_ending": 1, "outer_planes_before_relaxing": "Te, As at 1.5 Å", "on_the_relaxed_bare_face": "each element's outermost atom lies at a depth of 0.0 Å for Te, 1.5 Å for As and 5.1 Å for Ge", "note": "The lattice lengths are the unstrained crystal's, and the bare levels the strained film's.", "hse06_gap_eV": 0.12, "r2scan_rvv10_gap_without_spin_orbit_coupling_eV": 0.11, "spin_orbit_coupling_included": true, "bare_ionisation_energy_eV": 4.47, "bare_electron_affinity_eV": 4.35}, "fit": "4 cells of Ge₄As₂Te₇(0001) on 3 of BaMg₂Sb₂(0001), with [11-20] along [1-100], in 59.3 Å² and 97 atoms; the film is strained by −0.1% and −0.1% in the plane and +0.4% along its normal", "values": {"valence_offset_eV": -0.2, "conduction_offset_eV": -1.25, "work_of_separation_J_per_m2": 0.49, "shortest_distance_across_A": 2.96, "interface_dipole_eV": 0.09, "alignment": "a broken gap (type III), with the lower conduction edge in Ge₄As₂Te₇ and the higher valence edge in BaMg₂Sb₂"}, "standard_errors": {"valence_offset_eV": 0.2, "conduction_offset_eV": 0.2, "interface_dipole_eV": 0.2}, "definitions": {"valence_offset_eV": "The film's valence edge less the substrate's.", "conduction_offset_eV": "The film's conduction edge less the substrate's.", "work_of_separation_J_per_m2": "The energy to part the interface into two relaxed slabs, with the film still strained.", "shortest_distance_across_A": "The shortest distance between an atom of the substrate and one of the film.", "interface_dipole_eV": "How far joining raises the film's levels against the substrate's, from where a common vacuum level puts them.", "standard_errors": "Rough allowances for tied endings, a field in a slab, charge in r²SCAN's bands or a semimetal's gap on the k-mesh. They aren't statistical, and leave out the method's own error."}, "search": ["the learned potential PET-MAD, with D3's dispersion, relaxed 32 placings, and has a work of separation of 0.56 J/m² for this one", "BaMg₂Sb₂ ends, before relaxing and in one cell of its face, in Mg, Sb at 0.9 Å", "Ge₄As₂Te₇ ends, before relaxing and in one cell of its face, in Te, As at 1.5 Å"], "other_endings": [], "bonding": "shortest distance across 2.96 Å (Te–Mg, the film's atom first); contacts within 1.17 times their covalent radii and 0.7 Å of both atoms' shortest: Te–Mg 5.1 per nm² at 2.96 Å", "structure": {"cell_A": [[0.0, 8.272, 0.0], [-7.164, -4.136, 0.0], [0.0, 0.0, 60.48]], "symbols": "Mg Sb Ba Sb Mg Mg Sb Ba Sb Mg Mg Sb Ba Sb Mg Mg Sb Ba Sb Mg Mg Sb Ba Sb Mg Mg Sb Ba Sb Mg Mg Sb Ba Sb Mg Mg Sb Ba Sb Mg Mg Sb Ba Sb Mg Te As Te Ge Te Ge Te Ge Te Ge Te As Te Te As Te Ge Te Ge Te Ge Te Ge Te As Te Te As Te Ge Te Ge Te Ge Te Ge Te As Te Te As Te Ge Te Ge Te Ge Te Ge Te As Te", "substrate_atoms": 45, "positions_from_the_learned_potential_A": [[-2.39, 1.38, 7.46], [-4.78, 2.76, 7.99], [-4.77, 0.0, 10.3], [-2.39, 1.38, 12.48], [-4.78, 2.76, 13.36], [-2.39, 1.38, 15.37], [-4.78, 2.76, 16.25], [-4.78, 0.0, 18.44], [-2.39, 1.38, 20.63], [-4.78, 2.76, 21.5], [-2.39, 1.38, 23.52], [-4.78, 2.76, 24.4], [-4.78, -0.0, 26.65], [-2.39, 1.4, 28.78], [-4.8, 2.76, 29.59], [-4.78, -2.76, 7.46], [-0.0, 2.76, 7.99], [-7.16, -4.13, 10.3], [-4.78, -2.76, 12.48], [0.0, 2.76, 13.36], [-4.78, -2.76, 15.37], [0.0, 2.76, 16.25], [0.0, 0.0, 18.44], [-4.78, -2.76, 20.63], [0.0, 2.76, 21.5], [-4.78, -2.76, 23.52], [0.0, 2.76, 24.4], [-0.0, 8.27, 26.65], [-4.75, 5.5, 28.78], [-7.16, -1.4, 29.59], [-0.0, 5.52, 7.46], [-2.39, -1.38, 7.99], [-2.39, 4.14, 10.3], [-7.16, 1.38, 12.48], [-2.39, 6.89, 13.36], [-7.16, 1.38, 15.37], [-2.39, 6.89, 16.25], [-2.39, 4.14, 18.44], [-7.16, 1.38, 20.63], [-2.39, 6.89, 21.5], [-7.16, 1.38, 23.52], [-2.39, 6.89, 24.4], [-2.39, 4.13, 26.61], [-0.02, 5.49, 28.78], [-2.38, 6.9, 29.58], [-5.98, 2.03, 53.02], [-1.21, 2.03, 51.48], [-0.01, 8.24, 49.65], [-2.4, -0.04, 47.98], [-1.2, 2.03, 46.18], [-0.01, 8.23, 44.46], [-2.4, -0.04, 42.69], [-1.2, 2.03, 40.92], [-0.01, 8.24, 39.2], [-5.98, -2.1, 37.4], [-1.15, 2.04, 35.72], [-0.01, 8.22, 33.72], [-2.4, 4.1, 32.35], [-5.98, -2.1, 53.02], [-1.21, 6.16, 51.48], [-0.01, 4.1, 49.65], [-2.4, 4.1, 47.98], [-1.2, 6.17, 46.18], [-0.01, 4.1, 44.46], [-2.4, 4.1, 42.69], [-1.2, 6.17, 40.92], [-0.01, 4.1, 39.2], [-5.98, 2.03, 37.4], [-1.23, 6.2, 35.72], [-0.1, 3.89, 33.92], [-2.39, -0.18, 32.27], [-2.4, 4.1, 53.02], [-4.79, -0.04, 51.48], [-3.59, 6.17, 49.65], [-5.98, -2.11, 47.98], [-4.79, -0.04, 46.18], [-3.59, 6.17, 44.46], [-5.98, -2.1, 42.69], [-4.79, -0.04, 40.92], [-3.59, 6.17, 39.2], [-2.4, -0.04, 37.4], [-4.78, -0.04, 35.73], [-3.38, 6.19, 33.91], [-5.86, 2.11, 32.27], [-2.4, -0.03, 53.02], [-4.79, 4.09, 51.48], [-3.59, 2.03, 49.65], [-5.98, 2.03, 47.98], [-4.79, 4.1, 46.18], [-3.59, 2.03, 44.46], [-5.98, 2.03, 42.69], [-4.79, 4.1, 40.92], [-3.59, 2.03, 39.2], [-2.4, 4.1, 37.4], [-4.8, 4.06, 35.72], [-3.72, 2.21, 33.91], [-6.11, -2.04, 32.27]], "relaxed_positions_A": [[-2.39, 1.38, 7.46], [-4.78, 2.76, 7.99], [-4.77, 0.0, 10.3], [-2.39, 1.38, 12.48], [-4.78, 2.76, 13.36], [-2.39, 1.38, 15.37], [-4.78, 2.76, 16.25], [-4.78, 0.0, 18.44], [-2.39, 1.38, 20.63], [-4.78, 2.76, 21.5], [-2.39, 1.38, 23.52], [-4.78, 2.76, 24.4], [-4.78, -0.0, 26.6], [-2.4, 1.4, 28.82], [-4.78, 2.77, 29.54], [-4.78, -2.76, 7.46], [-0.0, 2.76, 7.99], [-7.16, -4.13, 10.3], [-4.78, -2.76, 12.48], [0.0, 2.76, 13.36], [-4.78, -2.76, 15.37], [0.0, 2.76, 16.25], [0.0, 0.0, 18.44], [-4.78, -2.76, 20.63], [0.0, 2.76, 21.5], [-4.78, -2.76, 23.52], [0.0, 2.76, 24.4], [-0.0, 8.27, 26.6], [-4.75, 5.51, 28.83], [-7.18, -1.4, 29.54], [-0.0, 5.52, 7.46], [-2.39, -1.38, 7.99], [-2.39, 4.14, 10.3], [-7.16, 1.38, 12.48], [-2.39, 6.89, 13.36], [-7.16, 1.38, 15.37], [-2.39, 6.89, 16.25], [-2.39, 4.14, 18.44], [-7.16, 1.38, 20.63], [-2.39, 6.89, 21.5], [-7.16, 1.38, 23.52], [-2.39, 6.89, 24.4], [-2.39, 4.14, 26.57], [-0.01, 5.5, 28.82], [-2.37, 6.89, 29.54], [-5.98, 2.02, 53.04], [-1.21, 2.01, 51.5], [-0.01, 8.22, 49.66], [-2.41, -0.05, 48.0], [-1.21, 2.02, 46.19], [-0.02, 8.22, 44.47], [-2.4, -0.05, 42.71], [-1.21, 2.02, 40.94], [-0.01, 8.22, 39.22], [-5.98, -2.12, 37.42], [-1.15, 2.04, 35.73], [-0.02, 8.21, 33.59], [-2.38, 4.11, 32.39], [-5.98, -2.12, 53.04], [-1.21, 6.15, 51.5], [-0.01, 4.09, 49.66], [-2.41, 4.08, 48.0], [-1.21, 6.15, 46.19], [-0.02, 4.08, 44.47], [-2.4, 4.09, 42.71], [-1.21, 6.15, 40.94], [-0.01, 4.09, 39.22], [-5.98, 2.02, 37.42], [-1.23, 6.22, 35.71], [-0.11, 3.83, 33.96], [-2.38, -0.14, 32.23], [-2.4, 4.09, 53.04], [-4.79, -0.06, 51.5], [-3.59, 6.16, 49.66], [-5.99, -2.12, 48.0], [-4.79, -0.05, 46.19], [-3.6, 6.15, 44.47], [-5.98, -2.12, 42.71], [-4.79, -0.05, 40.94], [-3.6, 6.15, 39.22], [-2.4, -0.05, 37.42], [-4.78, -0.01, 35.77], [-3.33, 6.16, 33.91], [-5.85, 2.1, 32.22], [-2.4, -0.05, 53.04], [-4.79, 4.08, 51.5], [-3.59, 2.02, 49.66], [-5.99, 2.01, 48.0], [-4.79, 4.09, 46.19], [-3.6, 2.02, 44.47], [-5.98, 2.02, 42.71], [-4.79, 4.09, 40.94], [-3.6, 2.02, 39.22], [-2.4, 4.09, 37.42], [-4.78, 4.07, 35.71], [-3.77, 2.2, 33.95], [-6.1, -2.03, 32.22]], "largest_force_eV_per_A": 0.022}, "notes_on_the_results": {"warnings": ["Spin–orbit coupling may close or invert Ge₄As₂Te₇'s gap, so its edges may be out by a few tenths of an eV.", "In r²SCAN's narrower gaps the two crystals' bands overlap, so charge that passes between them may make the offsets too small.", "The comparison with measurements had no search of the whole zone, and took every spin–orbit shift from r²SCAN, so it doesn't test how the edges of Ge₄As₂Te₇ are found here."]}, "run_times": ["structure search with the learned potential PET-MAD and D3 (97 atoms): 135 s on 16 vCPUs (Intel Xeon).", "r²SCAN+rVV10 potentials and edges of a bulk crystal in our DFT code, 2 runs (5 to 13 atoms): 6 to 8 s each on 16 vCPUs (AMD EPYC).", "HSE06 band edges of a bulk crystal in our DFT code, 2 runs (5 to 13 atoms): 8 to 43 s each on 16 vCPUs (AMD EPYC).", "r²SCAN+rVV10 relaxation of a slab in our DFT code, 3 runs (45 to 97 atoms): 49 to 273 s each on 16 vCPUs (Intel Xeon).", "r²SCAN+rVV10 single point of a slab in our DFT code, 3 runs (45 to 97 atoms): 57 to 368 s each on 16 vCPUs (Intel Xeon).", "HSE06 band edges of BaMg₂Sb₂, at listed points and over the zone, in our DFT code (5 atoms): 13 s on 16 vCPUs (AMD EPYC).", "HSE06 band edges of Ge₄As₂Te₇, at listed points and over the zone, in our DFT code (13 atoms): 103 s on 16 vCPUs (AMD EPYC).", "HSE06 band edges of Ge₄As₂Te₇ over the zone, without and with spin–orbit coupling, each started from r²SCAN, in our DFT code (13 atoms): 436 s on 16 vCPUs (Intel Xeon)."]}